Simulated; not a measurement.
{"series": "Wet etching by HF with acetic acid, with 3 further water molecules: Si–OSi(OH)₃, with OH or CH₃ on the centre", "what_changes": "the number of CH₃ groups on the centre", "about": "These values are gathered from the members' own records, and the series may have further members that aren't given here. A pair of members is compared in the methods that have both. The methods disagree on it if two put it in opposite orders, each by more than any stated margin, and it's otherwise too close to tell if one is within that margin. Signs are counted likewise. A percentage is null where the mean size is within the margin. Agreement between methods doesn't show that they're right.", "quantities": [{"quantity": "the free-energy barrier at 25 °C, in kJ/mol, as the largest rise from the separate reactants, their complex or an intermediate", "methods_and_checks": ["Each cluster is a free molecule, whose name gives the bond that breaks after a dash, or as atoms 1 and 2 of its SMILES, and one step's rate isn't a film's etch rate. The functionals' values are def2-TZVPD single points by PySCF 2.15.1, in SMD water unless another continuum is named, on B3LYP-D4's structures, which a learned potential proposed, and with B3LYP-D4's vibrations. Any CCSD(T) is Psi4 1.11's DLPNO, with MP2's correction to the basis limit and ωB97M-V's solvation. The separate reactants are the cluster alone, and the etchant with its waters, each at 1 mol/L but for water, which is pure. Every method's barrier is along the path whose top is the lowest found by ωB97M-V, though it may start from a minimum beside that path, and every method's highest free energy is on that same path, which needn't be the lowest by the other methods. These calculations missed their check against measurements. ωB97M-V's barriers are 13 kJ/mol (17%) off on average for molecules in water, and order 49 of 53 clearly different pairs rightly, but its differences are about as far off as the measured ones are large. Against films' etch rates it's 27 kJ/mol (30%) off for Si, Ge and their compounds, and 44 (54%) too low for metals' oxides. It orders only 24 of 35 clear pairs of films rightly, and wrongly makes nitride faster than silica in dilute HF, and Ge slower than Si in H₂O₂.", "The etchant's parts start together, and the cost of bringing them together from a dilute bath is left out."], "members": [{"member": "Si(OH)₃–OSi(OH)₃", "note": "Associative. Its zero leaves out the coming together of C₂H₄O₂ and HF from a dilute bath, whose free energy is +5 kJ/mol by ωB97M-V at 1 mol/L, from three waters round each.", "ωB97M-V": 48.8, "PBE0-D3(BJ)": 48.6, "r²SCAN-D4": 39.0, "LC-ωPBE-D3(BJ)": 52.5, "ωB97M-V in C-PCM": 58.4}, {"member": "Si(CH₃)₃–OSi(OH)₃", "note": "Associative. Its zero leaves out the coming together of C₂H₄O₂ and HF from a dilute bath, whose free energy is +5 kJ/mol by ωB97M-V at 1 mol/L, from three waters round each.", "ωB97M-V": 92.0, "PBE0-D3(BJ)": 92.9, "r²SCAN-D4": 84.2, "LC-ωPBE-D3(BJ)": 94.2, "ωB97M-V in C-PCM": 112.1}], "agreement": {"margin": 4.0, "all methods": {"on_each_member's_sign": {"agree": 2, "disagree": 0}, "on_each_pair's_order": {"agree": 1, "disagree": 0}}, "PBE0-D3(BJ) against ωB97M-V": {"on_each_member's_sign": {"agree": 2, "disagree": 0}, "on_each_pair's_order": {"agree": 1, "disagree": 0}, "mean_difference": 0.35, "mean_absolute_difference_as_percent_of_the_mean_size": 0.8, "mean_absolute_difference_in_changes_between_members_as_percent_of_their_mean_size": 2.5}, "r²SCAN-D4 against ωB97M-V": {"on_each_member's_sign": {"agree": 2, "disagree": 0}, "on_each_pair's_order": {"agree": 1, "disagree": 0}, "mean_difference": -8.8, "mean_absolute_difference_as_percent_of_the_mean_size": 12.5, "mean_absolute_difference_in_changes_between_members_as_percent_of_their_mean_size": 4.6}, "LC-ωPBE-D3(BJ) against ωB97M-V": {"on_each_member's_sign": {"agree": 2, "disagree": 0}, "on_each_pair's_order": {"agree": 1, "disagree": 0}, "mean_difference": 2.95, "mean_absolute_difference_as_percent_of_the_mean_size": 4.2, "mean_absolute_difference_in_changes_between_members_as_percent_of_their_mean_size": 3.5}, "ωB97M-V in C-PCM against ωB97M-V": {"on_each_member's_sign": {"agree": 2, "disagree": 0}, "on_each_pair's_order": {"agree": 1, "disagree": 0}, "mean_difference": 14.8, "mean_absolute_difference_as_percent_of_the_mean_size": 21.1, "mean_absolute_difference_in_changes_between_members_as_percent_of_their_mean_size": 24.3}}}, {"quantity": "the path's highest free energy above the separate reactants at 25 °C, in kJ/mol", "methods_and_checks": ["Each cluster is a free molecule, whose name gives the bond that breaks after a dash, or as atoms 1 and 2 of its SMILES, and one step's rate isn't a film's etch rate. The functionals' values are def2-TZVPD single points by PySCF 2.15.1, in SMD water unless another continuum is named, on B3LYP-D4's structures, which a learned potential proposed, and with B3LYP-D4's vibrations. Any CCSD(T) is Psi4 1.11's DLPNO, with MP2's correction to the basis limit and ωB97M-V's solvation. The separate reactants are the cluster alone, and the etchant with its waters, each at 1 mol/L but for water, which is pure. Every method's barrier is along the path whose top is the lowest found by ωB97M-V, though it may start from a minimum beside that path, and every method's highest free energy is on that same path, which needn't be the lowest by the other methods. These calculations missed their check against measurements. ωB97M-V's barriers are 13 kJ/mol (17%) off on average for molecules in water, and order 49 of 53 clearly different pairs rightly, but its differences are about as far off as the measured ones are large. Against films' etch rates it's 27 kJ/mol (30%) off for Si, Ge and their compounds, and 44 (54%) too low for metals' oxides. It orders only 24 of 35 clear pairs of films rightly, and wrongly makes nitride faster than silica in dilute HF, and Ge slower than Si in H₂O₂.", "The etchant's parts start together, and the cost of bringing them together from a dilute bath is left out."], "members": [{"member": "Si(OH)₃–OSi(OH)₃", "ωB97M-V": 48.8, "PBE0-D3(BJ)": 48.6, "r²SCAN-D4": 38.4, "LC-ωPBE-D3(BJ)": 52.5, "ωB97M-V in C-PCM": 58.4}, {"member": "Si(CH₃)₃–OSi(OH)₃", "ωB97M-V": 92.0, "PBE0-D3(BJ)": 92.9, "r²SCAN-D4": 84.2, "LC-ωPBE-D3(BJ)": 94.2, "ωB97M-V in C-PCM": 112.1}], "agreement": {"margin": 4.0, "all methods": {"on_each_member's_sign": {"agree": 2, "disagree": 0}, "on_each_pair's_order": {"agree": 1, "disagree": 0}}, "PBE0-D3(BJ) against ωB97M-V": {"on_each_member's_sign": {"agree": 2, "disagree": 0}, "on_each_pair's_order": {"agree": 1, "disagree": 0}, "mean_difference": 0.35, "mean_absolute_difference_as_percent_of_the_mean_size": 0.8, "mean_absolute_difference_in_changes_between_members_as_percent_of_their_mean_size": 2.5}, "r²SCAN-D4 against ωB97M-V": {"on_each_member's_sign": {"agree": 2, "disagree": 0}, "on_each_pair's_order": {"agree": 1, "disagree": 0}, "mean_difference": -9.1, "mean_absolute_difference_as_percent_of_the_mean_size": 12.9, "mean_absolute_difference_in_changes_between_members_as_percent_of_their_mean_size": 6.0}, "LC-ωPBE-D3(BJ) against ωB97M-V": {"on_each_member's_sign": {"agree": 2, "disagree": 0}, "on_each_pair's_order": {"agree": 1, "disagree": 0}, "mean_difference": 2.95, "mean_absolute_difference_as_percent_of_the_mean_size": 4.2, "mean_absolute_difference_in_changes_between_members_as_percent_of_their_mean_size": 3.5}, "ωB97M-V in C-PCM against ωB97M-V": {"on_each_member's_sign": {"agree": 2, "disagree": 0}, "on_each_pair's_order": {"agree": 1, "disagree": 0}, "mean_difference": 14.8, "mean_absolute_difference_as_percent_of_the_mean_size": 21.1, "mean_absolute_difference_in_changes_between_members_as_percent_of_their_mean_size": 24.3}}}]}